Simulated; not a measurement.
{"subject": "Diffusion of O as an interstitial, or on a site beside an interstitial N atom, along the Σ11 (113)[1-10] symmetric tilt boundary of TiN (rock salt)", "series": ["Interstitials diffusing along the Σ11 (113)[1-10] symmetric tilt boundary of TiN (rock salt), in which the moving element changes", "Diffusion of O as an interstitial, or on a site beside an interstitial N atom, along grain boundaries of TiN (rock salt), in which the boundary changes"], "method": "Plane-wave PAW r²SCAN, at a cutoff of 540 eV, with no spin–orbit coupling, zero-point energy, tunnelling or entropy. The periodic cell has 200 sites and one defect, 9.0 Å from its images. Its size is fixed, as are the atoms at its second boundary, 13.8 Å away. The perfect crystal's cell has 128 sites, and meshes that are about as dense. A learned potential proposed the defect's forms and the hops between them, some of several atoms at once, within about 4.5 Å of the boundary. An optimiser of ours then relaxed on r²SCAN's forces the forms that might be lowest, and the forms and saddles of the lowest routes, aiming at 0.03 eV/Å, on 6 k-points and with a Gaussian smearing of 0.25 eV. Those runs had no spin. It passed by those of the host's hops that the potential, corrected by the case's DFT results, put about 0.3 eV or more under their route's top. Hops in which atoms pass from site to site in a ring round the cell were left out. Each relaxed hop was traced from end to end, in steps that move no atom by more than about 1 Å, so a short one may have no points but its ends and its top. No frequencies were calculated. Each energy is a single point on 27 k-points, with a search for lower electronic states, extrapolated from a smearing of 0.15 eV. There the program solves a few k-points and interpolates to the rest, and the search's trials take a coarser mesh. The other methods are such single points on r²SCAN's deciding structures, on 27 k-points, scaled to their own volume of TiN: PBEsol (510 eV, lengths × 0.9931) and RPBE (510 eV, lengths × 1.01). Lengths, charges and moments are r²SCAN's. A route is a chain of hops that carries O on without end, at least partly along the named direction, and its migration barrier is its highest point over that defect's lowest form. A guest and its vacancy or extra atom travel together, within about half the cell's width, so routes on which they part are left out. Of the host's atoms only N was sent from site to site, so forms and routes with antisites weren't sought, though any that turned up count. They could raise or lower the barrier. Each migration barrier counts from the lowest state in its own cell, so where the boundary binds the mover it can have a higher one than the crystal and still carry more.", "known_errors": "In random cases without a gap, a second search, twice as hard and on another potential, changed the easiest direction's value by 0.03 eV on average (2% of the mean value), and by over 0.1 eV in 4 of 32, and the other direction's by 0.02 eV on average (1% of the mean value), and by over 0.1 eV in 3 of 32. In tests, mostly of metals' grain boundaries, a new search in a cell of about twice the area changed the easiest direction's value by 0.15 eV on average (8% of the mean value), and by over 0.1 eV in 7 of 12, and the other direction's by 0.13 eV on average (6% of the mean value), and by over 0.1 eV in 3 of 11. One ordered boundary or interface at 0 K isn't a real one, which is more disordered and has many routes.", "lab_check": "Too few measurements could be compared to pass or fail our migration barriers in conducting compounds. The mean error of r²SCAN was 1.56 eV for 3 loosely measured activation energies of guests in films of TiN (205% of their size, with all of ours too high). Such measurements disagree widely, and a film may have open gaps between its grains.", "clean_boundary": {"method": "r²SCAN", "crystal": "rock salt", "sigma": 11, "disorientation_deg": 50.48, "energy_J_m2": 2.696, "excess_volume_A": 1.03, "roomiest_hole_radius_A": 2.31, "roomiest_hole_radius_in_the_bulk_A": 1.83, "repeat_in_coincidence_cells": 1, "found_by": "A search of 621 trials on interatomic potentials, ranked by the learned PET-MAD, varied the grains' slide, the boundary's number of atoms and its repeat, at the crystal's composition. r²SCAN relaxed the lowest candidates, and this is the lowest of those that ended soundly, or the simplest that ties with it."}, "in_the_perfect_crystal": [{"defect": "O as an interstitial, or on a site beside an interstitial N atom", "searched": {"PET-MAD": {"starts": 62, "forms": 8, "paths": 339}, "r²SCAN": {"forms": 6, "paths": 11, "further_tops_looked_at": 10}}, "forms": [{"form": "A", "O": {"neighbours_A": {"Ti": [1.89, 1.89, 1.89, 1.89], "N": [2.14, 2.14, 2.14, 2.14]}, "next_atom_beyond_those_A": 3.5, "Voronoi_volume_A3": 6.9, "from_the_nearest_N_site_A": 1.83, "Bader_charge_e": -1.13}, "over_the_lowest_form_eV": {"r²SCAN": 0.0}}, {"form": "B", "O": {"neighbours_A": {"Ti": [1.98, 1.98, 1.98], "N": [2.18]}, "next_atom_beyond_those_A": 2.53, "Voronoi_volume_A3": 9.9, "from_the_nearest_N_site_A": 0.5, "Bader_charge_e": -1.33}, "N_atom_farthest_off_a_site": {"neighbours_A": {"Ti": [1.87, 1.87, 1.87, 1.91], "N": [2.18, 2.18, 2.18], "O": [2.18]}, "next_atom_beyond_those_A": 3.41, "Voronoi_volume_A3": 7.1, "from_the_nearest_N_site_A": 1.68}, "O_to_that_A": 2.18, "host_atoms_well_off_their_sites": 1, "over_the_lowest_form_eV": {"r²SCAN": 0.58}}], "main_hops": [{"hop": 1, "between_forms": ["A", "B"], "atoms_that_move_A": [["N", 1.37], ["O", 1.33]], "O_at_the_top": {"neighbours_A": {"Ti": [1.89, 1.89, 1.89, 2.34], "N": [2.2, 2.33, 2.33, 2.33]}, "next_atom_beyond_those_A": 3.02, "Voronoi_volume_A3": 8.7, "Bader_charge_e": -1.22}, "top_over_its_two_ends_eV": {"r²SCAN": [1.3, 0.73]}, "top_over_the_lowest_form_eV": {"r²SCAN": 1.3}}, {"hop": 2, "between_forms": ["B", "one that isn't listed"], "atoms_that_move_A": [["N", 1.59]], "N_at_the_top": {"neighbours_A": {"Ti": [1.87, 1.87, 1.87, 2.33], "O": [2.2], "N": [2.38, 2.38, 2.38]}, "next_atom_beyond_those_A": 3.0, "Voronoi_volume_A3": 8.7, "Bader_charge_e": -1.39}, "top_over_the_lowest_form_eV": {"r²SCAN": 1.3}}], "lowest_route_in_any_direction": {"hops_in_a_repeat": 4, "repeat_A": 3.0, "highest_hop": 2, "migration_barrier_eV": {"r²SCAN": 1.3, "RPBE": 1.1}}}], "at_the_boundary": [{"defect": "O as an interstitial, or on a site beside an interstitial N atom", "searched": {"PET-MAD": {"starts": 145, "forms": 72, "paths": 790}, "r²SCAN": {"forms": 7, "paths": 8, "further_tops_looked_at": 26}}, "forms": [{"form": "A", "O": {"height_A": 0.66, "neighbours_A": {"Ti": [1.87, 1.97, 1.97]}, "next_atom_beyond_those_A": 2.61, "Voronoi_volume_A3": 13.1, "from_the_nearest_N_site_A": 2.47, "Bader_charge_e": -1.21}, "over_the_lowest_form_eV": {"r²SCAN": 0.0}}, {"form": "B", "O": {"height_A": 0.94, "neighbours_A": {"Ti": [1.95, 2.01, 2.01, 2.13]}, "next_atom_beyond_those_A": 2.57, "Voronoi_volume_A3": 11.4, "from_the_nearest_N_site_A": 0.31, "Bader_charge_e": -1.33}, "N_atom_farthest_off_a_site": {"height_A": 0.51, "neighbours_A": {"Ti": [1.9, 1.94]}, "next_atom_beyond_those_A": 2.17, "Voronoi_volume_A3": 11.9, "from_the_nearest_N_site_A": 1.95}, "O_to_that_A": 2.57, "host_atoms_well_off_their_sites": 1, "over_the_lowest_form_eV": {"r²SCAN": 1.3}}, {"form": "C", "O": {"height_A": 0.49, "neighbours_A": {"Ti": [1.95, 1.98]}, "next_atom_beyond_those_A": 2.23, "Voronoi_volume_A3": 12.5, "from_the_nearest_N_site_A": 1.94, "Bader_charge_e": -1.29}, "over_the_lowest_form_eV": {"r²SCAN": 1.37}}, {"form": "D", "O": {"height_A": 0.09, "neighbours_A": {"Ti": [2.03, 2.13, 2.16, 2.17], "N": [2.38, 2.42, 2.42, 2.45]}, "next_atom_beyond_those_A": 3.39, "Voronoi_volume_A3": 12.6, "from_the_nearest_N_site_A": 2.16, "Bader_charge_e": -1.22}, "over_the_lowest_form_eV": {"r²SCAN": 1.9}}], "main_hops": [{"hop": 1, "between_forms": ["C", "A"], "atoms_that_move_A": [["O", 1.61]], "O_at_the_top": {"height_A": 0.6, "neighbours_A": {"Ti": [1.88, 2.04]}, "next_atom_beyond_those_A": 2.27, "Voronoi_volume_A3": 13.7, "Bader_charge_e": -1.24}, "top_over_its_two_ends_eV": {"r²SCAN": [0.07, 1.44]}, "top_over_the_lowest_form_eV": {"r²SCAN": 1.44}}, {"hop": 2, "between_forms": ["B", "D"], "atoms_that_move_A": [["N", 2.22], ["O", 2.13], ["Ti", 0.83]], "O_at_the_top": {"height_A": 0.16, "neighbours_A": {"Ti": [1.98, 1.98, 1.99]}, "next_atom_beyond_those_A": 2.34, "Voronoi_volume_A3": 12.4, "Bader_charge_e": -1.25}, "top_over_its_two_ends_eV": {"r²SCAN": [1.71, 1.11]}, "top_over_the_lowest_form_eV": {"r²SCAN": 3.01}}], "lowest_route_along_[1-10]": {"hops_in_a_repeat": 2, "repeat_A": {"[1-10]": 2.99, "[33-2]": 0.0}, "highest_hop": 1, "migration_barrier_eV": {"r²SCAN": 1.44, "PBEsol": 1.36, "RPBE": 1.37}}, "lowest_route_along_[33-2]": {"hops_in_a_repeat": 5, "repeat_A": {"[1-10]": 1.5, "[33-2]": 4.96}, "highest_hop": 2, "migration_barrier_eV": {"r²SCAN": 3.01, "PBEsol": 2.79, "RPBE": 2.89}}}], "result": {"in the perfect crystal": {"migration_barrier_eV": {"r²SCAN": 1.3, "RPBE": 1.1}}, "along [1-10]": {"migration_barrier_eV": {"r²SCAN": 1.44, "PBEsol": 1.36, "RPBE": 1.37}}, "along [33-2]": {"migration_barrier_eV": {"r²SCAN": 3.01, "PBEsol": 2.79, "RPBE": 2.89}}, "segregation_energy_eV_negative_if_bound": {"r²SCAN": -6.4, "PBEsol": -6.11, "RPBE": -5.85}, "easiest_top_over_the_lowest_state_in_the_perfect_crystal_eV": {"r²SCAN": -4.96, "PBEsol": -4.75, "RPBE": -4.48}, "easiest_direction_less_the_perfect_crystal_eV": {"r²SCAN": 0.14, "RPBE": 0.27}, "with_the_segregation_energy_counted": {"about": "That difference plus the segregation energy is the change in the activation energy of the flux that this defect carries, while it's dilute and in equilibrium with the perfect crystal. A strongly bound one soon fills its sites, and then gains less. Another defect may carry more.", "easiest_direction_less_the_perfect_crystal_eV": {"r²SCAN": -6.27, "RPBE": -5.58}}, "log10_rates": {"about": "The common logarithm of (kT/h) exp(−E/kT), per second, with that migration barrier as E. The prefactor is assumed, and entropies and correlation are left out, so it may be off by a few powers of ten. It's for a defect that is already there.", "at_100_C": {"easiest direction": {"r²SCAN": -6.6, "PBEsol": -5.5, "RPBE": -5.6, "spread": 1.1}, "perfect crystal": {"r²SCAN": -4.7, "RPBE": -2.0}}, "at_400_C": {"easiest direction": {"r²SCAN": 2.4, "PBEsol": 3.0, "RPBE": 2.9, "spread": 0.6}, "perfect crystal": {"r²SCAN": 3.4, "RPBE": 4.9}}}}, "structures": {"of": "O as an interstitial, or on a site beside an interstitial N atom, at the boundary, relaxed in r²SCAN", "cell_A": [[7.4815, -4.9627, 0.0], [7.4815, 4.9627, 0.0], [0.0, 0.0, 27.5795]], "boundary_at_z_A": 13.79, "symbols": "Ti Ti Ti Ti Ti Ti Ti Ti Ti Ti N N N N N N N N N N Ti Ti Ti Ti Ti Ti Ti Ti Ti Ti Ti Ti Ti Ti Ti Ti Ti Ti Ti Ti Ti Ti Ti Ti Ti Ti Ti Ti Ti Ti Ti Ti Ti Ti Ti Ti Ti Ti Ti Ti Ti Ti Ti Ti Ti Ti Ti Ti Ti Ti Ti Ti Ti Ti Ti Ti Ti Ti Ti Ti Ti Ti Ti Ti Ti Ti Ti Ti Ti Ti Ti Ti Ti Ti Ti Ti Ti Ti Ti Ti Ti Ti Ti Ti Ti Ti Ti Ti Ti Ti N N N N N N N N N N N N N N N N N N N N N N N N N N N N N N N N N N N N N N N N N N N N N N N N N N N N N N N N N N N N N N N N N N N N N N N N N N N N N N N N N N N N N N N N N N O", "lowest_form_A": [[2.24, 3.29, 1.51], [0.75, 2.26, 26.55], [5.24, 3.29, 1.51], [3.74, 2.26, 26.55], [8.23, 3.29, 1.51], [6.73, 2.26, 26.55], [11.22, 3.29, 1.51], [9.73, 2.26, 26.55], [14.22, 3.29, 1.51], [12.72, 2.26, 26.55], [0.75, 2.04, 0.84], [2.24, 3.51, 26.06], [3.74, 2.04, 0.84], [5.24, 3.51, 26.06], [6.73, 2.04, 0.84], [8.23, 3.51, 26.06], [9.73, 2.04, 0.84], [11.22, 3.51, 26.06], [12.72, 2.04, 0.84], [14.22, 3.51, 26.06], [0.75, 0.98, 2.56], [3.74, 3.77, 3.96], [2.24, 1.51, 5.16], [2.25, 4.22, 6.46], [0.75, 1.97, 7.75], [3.74, 4.68, 9.0], [2.24, 2.5, 10.25], [0.74, 0.27, 11.51], [3.67, 2.85, 12.81], [2.25, 1.58, 15.34], [3.74, 3.91, 16.38], [0.74, 1.14, 17.79], [2.24, 3.42, 18.98], [2.24, 0.73, 20.27], [3.74, 2.99, 21.56], [0.75, 0.32, 22.84], [2.24, 2.5, 24.08], [3.74, 4.76, 25.3], [3.74, 0.98, 2.56], [6.73, 3.76, 3.96], [5.24, 1.51, 5.16], [5.24, 4.21, 6.46], [3.74, 1.97, 7.75], [6.74, 4.66, 9.03], [5.25, 2.49, 10.26], [3.75, 0.27, 11.51], [6.7, 2.75, 12.78], [5.25, 1.59, 15.33], [6.73, 3.9, 16.38], [3.75, 1.14, 17.79], [5.24, 3.42, 18.98], [5.24, 0.73, 20.27], [6.73, 2.99, 21.56], [3.74, 0.32, 22.84], [5.24, 2.5, 24.08], [6.73, 4.76, 25.3], [6.73, 0.98, 2.56], [9.73, 3.77, 3.97], [8.23, 1.51, 5.16], [8.23, 4.22, 6.46], [6.73, 1.98, 7.75], [9.73, 4.66, 9.04], [8.23, 2.5, 10.27], [6.74, 0.24, 11.49], [9.73, 2.74, 12.76], [8.24, 1.6, 15.32], [9.73, 3.9, 16.38], [6.74, 1.15, 17.79], [8.23, 3.42, 18.98], [8.23, 0.72, 20.27], [9.73, 2.99, 21.56], [6.73, 0.32, 22.84], [8.23, 2.5, 24.08], [9.73, 4.76, 25.3], [9.73, 0.98, 2.56], [12.72, 3.76, 3.96], [11.22, 1.51, 5.16], [11.22, 4.22, 6.46], [9.73, 1.98, 7.74], [12.72, 4.66, 9.04], [11.22, 2.5, 10.27], [9.73, 0.22, 11.55], [12.76, 2.75, 12.78], [11.22, 1.6, 15.32], [12.72, 3.9, 16.38], [9.73, 1.15, 17.79], [11.22, 3.42, 18.98], [11.22, 0.72, 20.27], [12.72, 2.99, 21.56], [9.73, 0.32, 22.84], [11.22, 2.5, 24.08], [12.72, 4.76, 25.3], [12.72, 0.98, 2.56], [15.71, 3.77, 3.96], [14.21, 1.51, 5.16], [14.22, 4.21, 6.46], [12.72, 1.98, 7.75], [15.71, 4.68, 9.0], [14.21, 2.49, 10.26], [12.72, 0.24, 11.49], [15.79, 2.85, 12.81], [14.21, 1.59, 15.33], [15.72, 3.91, 16.38], [12.71, 1.15, 17.79], [14.21, 3.42, 18.98], [14.22, 0.73, 20.27], [15.71, 2.99, 21.56], [12.72, 0.32, 22.84], [14.22, 2.5, 24.08], [15.71, 4.76, 25.3], [3.74, 4.63, 2.02], [2.24, 2.4, 3.27], [0.75, 0.15, 4.55], [3.74, 2.85, 5.85], [2.24, 0.61, 7.1], [2.24, 3.34, 8.35], [0.75, 1.08, 9.67], [3.75, 3.81, 10.91], [2.25, 1.53, 12.24], [3.77, 2.77, 14.72], [0.75, 0.25, 15.85], [2.25, 2.5, 17.09], [3.74, 4.76, 18.36], [0.75, 2.09, 19.67], [2.24, 4.34, 20.91], [2.24, 1.64, 22.18], [3.74, 3.91, 23.47], [0.75, 1.2, 24.76], [6.73, 4.63, 2.02], [5.24, 2.4, 3.27], [3.74, 0.15, 4.55], [6.74, 2.85, 5.85], [5.24, 0.61, 7.1], [5.24, 3.34, 8.36], [3.74, 1.08, 9.67], [6.74, 3.8, 10.96], [5.24, 1.52, 12.26], [6.74, 2.83, 14.66], [3.74, 0.25, 15.85], [5.24, 2.5, 17.09], [6.73, 4.77, 18.37], [3.74, 2.09, 19.67], [5.24, 4.34, 20.91], [5.24, 1.64, 22.17], [6.73, 3.91, 23.47], [3.74, 1.2, 24.76], [9.73, 4.63, 2.02], [8.23, 2.4, 3.27], [6.73, 0.15, 4.55], [9.73, 2.86, 5.84], [8.23, 0.62, 7.09], [8.23, 3.34, 8.36], [6.74, 1.08, 9.66], [9.73, 3.81, 10.97], [8.21, 1.54, 12.21], [9.73, 2.84, 14.65], [6.75, 0.25, 15.84], [8.23, 2.5, 17.08], [9.73, 4.77, 18.37], [6.74, 2.09, 19.67], [8.23, 4.34, 20.91], [8.23, 1.64, 22.18], [9.73, 3.91, 23.47], [6.73, 1.2, 24.76], [12.72, 4.63, 2.02], [11.22, 2.4, 3.27], [9.73, 0.15, 4.55], [12.72, 2.85, 5.85], [11.22, 0.62, 7.09], [11.22, 3.34, 8.36], [9.73, 1.1, 9.64], [12.72, 3.8, 10.96], [11.24, 1.54, 12.21], [12.72, 2.83, 14.66], [9.73, 0.26, 15.86], [11.22, 2.5, 17.08], [12.72, 4.77, 18.37], [9.73, 2.09, 19.67], [11.22, 4.34, 20.91], [11.22, 1.64, 22.18], [12.72, 3.91, 23.47], [9.73, 1.2, 24.76], [15.71, 4.63, 2.02], [14.22, 2.4, 3.27], [12.72, 0.15, 4.55], [15.71, 2.85, 5.85], [14.22, 0.61, 7.1], [14.22, 3.34, 8.36], [12.72, 1.08, 9.66], [15.7, 3.81, 10.91], [14.22, 1.52, 12.26], [15.68, 2.77, 14.72], [12.71, 0.25, 15.84], [14.21, 2.5, 17.09], [15.71, 4.76, 18.36], [12.72, 2.09, 19.67], [14.22, 4.34, 20.91], [14.22, 1.64, 22.17], [15.71, 3.91, 23.47], [12.72, 1.2, 24.76], [2.25, 4.18, 13.13]], "top_of_the_easiest_route_A": [[2.24, 3.29, 1.51], [0.75, 2.26, 26.55], [5.24, 3.29, 1.51], [3.74, 2.26, 26.55], [8.23, 3.29, 1.51], [6.73, 2.26, 26.55], [11.22, 3.29, 1.51], [9.73, 2.26, 26.55], [14.22, 3.29, 1.51], [12.72, 2.26, 26.55], [0.75, 2.04, 0.84], [2.24, 3.51, 26.06], [3.74, 2.04, 0.84], [5.24, 3.51, 26.06], [6.73, 2.04, 0.84], [8.23, 3.51, 26.06], [9.73, 2.04, 0.84], [11.22, 3.51, 26.06], [12.72, 2.04, 0.84], [14.22, 3.51, 26.06], [0.75, 0.98, 2.56], [3.74, 3.77, 3.98], [2.24, 1.52, 5.18], [2.24, 4.24, 6.47], [0.75, 2.0, 7.73], [3.76, 4.69, 9.03], [2.24, 2.56, 10.26], [0.84, 0.24, 11.62], [3.76, 2.83, 12.76], [2.26, 1.5, 15.25], [3.74, 3.86, 16.37], [0.76, 1.13, 17.77], [2.25, 3.4, 18.97], [2.25, 0.71, 20.26], [3.74, 2.98, 21.55], [0.75, 0.31, 22.84], [2.25, 2.5, 24.08], [3.74, 4.76, 25.3], [3.74, 0.99, 2.56], [6.73, 3.77, 3.97], [5.24, 1.52, 5.17], [5.24, 4.23, 6.47], [3.73, 2.0, 7.73], [6.76, 4.69, 9.06], [5.22, 2.5, 10.28], [3.66, 0.23, 11.64], [6.73, 2.75, 12.78], [5.23, 1.58, 15.3], [6.74, 3.89, 16.37], [3.74, 1.14, 17.77], [5.24, 3.4, 18.97], [5.24, 0.71, 20.26], [6.74, 2.98, 21.55], [3.74, 0.31, 22.84], [5.24, 2.5, 24.08], [6.73, 4.76, 25.3], [6.73, 0.99, 2.56], [9.73, 3.77, 3.97], [8.23, 1.52, 5.16], [8.23, 4.23, 6.47], [6.73, 1.99, 7.75], [9.73, 4.7, 9.0], [8.21, 2.51, 10.28], [6.7, 0.24, 11.51], [9.74, 2.88, 12.85], [8.23, 1.56, 15.33], [9.73, 3.88, 16.39], [6.73, 1.13, 17.78], [8.23, 3.4, 18.97], [8.23, 0.71, 20.27], [9.73, 2.98, 21.56], [6.73, 0.31, 22.84], [8.23, 2.5, 24.08], [9.73, 4.76, 25.3], [9.72, 0.98, 2.56], [12.72, 3.77, 3.97], [11.22, 1.52, 5.16], [11.22, 4.23, 6.47], [9.72, 1.99, 7.75], [12.7, 4.69, 9.06], [11.24, 2.51, 10.28], [9.72, 0.31, 11.51], [12.74, 2.74, 12.78], [11.23, 1.56, 15.33], [12.72, 3.89, 16.38], [9.73, 1.12, 17.79], [11.23, 3.4, 18.97], [11.22, 0.71, 20.27], [12.72, 2.98, 21.55], [9.73, 0.31, 22.84], [11.22, 2.5, 24.08], [12.72, 4.76, 25.3], [12.72, 0.99, 2.56], [15.71, 3.77, 3.97], [14.21, 1.52, 5.17], [14.21, 4.23, 6.47], [12.72, 1.99, 7.76], [15.7, 4.69, 9.03], [14.22, 2.5, 10.28], [12.75, 0.24, 11.51], [15.69, 2.84, 12.76], [14.23, 1.58, 15.3], [15.72, 3.86, 16.37], [12.73, 1.13, 17.78], [14.22, 3.4, 18.97], [14.22, 0.71, 20.26], [15.71, 2.98, 21.55], [12.72, 0.31, 22.84], [14.22, 2.5, 24.08], [15.71, 4.76, 25.3], [3.74, 4.63, 2.03], [2.24, 2.4, 3.27], [0.75, 0.16, 4.55], [3.74, 2.87, 5.85], [2.24, 0.64, 7.1], [2.24, 3.36, 8.35], [0.76, 1.1, 9.69], [3.74, 3.86, 10.94], [2.24, 1.78, 12.08], [3.74, 2.8, 14.66], [2.25, 2.47, 17.05], [3.75, 4.75, 18.36], [0.75, 2.07, 19.66], [2.25, 4.33, 20.91], [2.25, 1.63, 22.17], [3.74, 3.9, 23.47], [0.75, 1.19, 24.76], [6.73, 4.63, 2.03], [5.24, 2.4, 3.27], [3.74, 0.16, 4.55], [6.73, 2.86, 5.86], [5.23, 0.63, 7.11], [5.24, 3.35, 8.38], [3.73, 1.1, 9.68], [6.76, 3.82, 10.98], [5.21, 1.52, 12.27], [6.75, 2.81, 14.67], [3.75, 0.23, 15.85], [5.24, 2.48, 17.07], [6.74, 4.75, 18.36], [3.74, 2.07, 19.66], [5.24, 4.33, 20.91], [5.24, 1.63, 22.17], [6.73, 3.9, 23.47], [3.74, 1.19, 24.76], [9.73, 4.63, 2.02], [8.23, 2.4, 3.27], [6.73, 0.16, 4.56], [9.72, 2.86, 5.86], [8.22, 0.63, 7.1], [8.23, 3.35, 8.38], [6.72, 1.09, 9.68], [9.72, 3.79, 10.86], [8.23, 1.54, 12.25], [9.72, 2.7, 14.74], [6.73, 0.23, 15.84], [8.23, 2.47, 17.09], [9.73, 4.75, 18.36], [6.74, 2.07, 19.66], [8.23, 4.33, 20.91], [8.23, 1.63, 22.17], [9.73, 3.9, 23.47], [6.73, 1.19, 24.76], [12.72, 4.63, 2.03], [11.22, 2.4, 3.27], [9.72, 0.16, 4.55], [12.72, 2.86, 5.86], [11.22, 0.63, 7.1], [11.22, 3.35, 8.38], [9.73, 1.1, 9.66], [12.69, 3.82, 10.98], [11.22, 1.54, 12.25], [12.71, 2.81, 14.67], [9.73, 0.21, 15.86], [11.23, 2.47, 17.08], [12.72, 4.75, 18.36], [9.73, 2.07, 19.67], [11.22, 4.33, 20.91], [11.22, 1.63, 22.17], [12.72, 3.9, 23.47], [9.73, 1.19, 24.76], [15.71, 4.63, 2.03], [14.21, 2.4, 3.27], [12.72, 0.16, 4.56], [15.71, 2.87, 5.85], [14.22, 0.63, 7.11], [14.21, 3.35, 8.38], [12.73, 1.09, 9.68], [15.71, 3.86, 10.94], [14.25, 1.51, 12.28], [15.72, 2.81, 14.66], [12.72, 0.23, 15.84], [14.22, 2.48, 17.07], [15.71, 4.75, 18.36], [12.72, 2.07, 19.66], [14.22, 4.33, 20.91], [14.22, 1.63, 22.17], [15.71, 3.9, 23.47], [12.72, 1.19, 24.76], [0.75, 0.23, 15.83], [2.42, -0.23, 13.19]]}, "run_times": ["search for forms and paths on the learned potential PET-MAD, 2 runs (129 to 201 atoms): 39 to 8,666 s each on 16 vCPUs (AMD EPYC).", "r²SCAN relaxations of forms, paths and saddles in the DFT code, 23 runs (129 to 201 atoms): 9 to 192 s each on one H100.", "force constants on the learned potential PET-MAD, from which DFT's optimiser starts, 13 runs (129 to 201 atoms): 26 to 159 s each on 8 vCPUs (AMD EPYC, Intel Xeon).", "search for forms and paths on the learned potential PET-MAD, 29 runs (129 to 201 atoms): 2 to 4,631 s each on 8 vCPUs (AMD EPYC, Intel Xeon).", "r²SCAN single point, with a search for lower electronic states, in the DFT code, 11 runs (129 to 201 atoms): 31 to 114 s each on one H100.", "PBEsol stresses of the perfect crystal, for its lattice, in the DFT code (2 atoms): 5 s on 16 vCPUs (AMD EPYC).", "PBEsol single point, with a search for lower electronic states, in the DFT code, 7 runs (129 to 201 atoms): 20 to 40 s each on one H100.", "RPBE stresses of the perfect crystal, for its lattice, in the DFT code (2 atoms): 5 s on 16 vCPUs (AMD EPYC).", "RPBE single point, with a search for lower electronic states, in the DFT code, 7 runs (129 to 201 atoms): 21 to 36 s each on one H100.", "r²SCAN relaxations of forms, paths and saddles in the DFT code, 22 runs (129 atoms): 219 to 8,029 s each on 8 vCPUs (AMD EPYC 9755, Intel Xeon).", "r²SCAN single point, with a search for lower electronic states, in the DFT code (128 atoms): 276 s on 16 vCPUs (AMD EPYC).", "PBEsol single point, with a search for lower electronic states, in the DFT code (128 atoms): 163 s on 16 vCPUs (AMD EPYC).", "RPBE single point, with a search for lower electronic states, in the DFT code (128 atoms): 169 s on 16 vCPUs (AMD EPYC)."]}